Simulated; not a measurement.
{"material": "P-6m2 LiPd(10-10) on I-42m Cu₂ZnSiTe₄(001)", "family": "metals on semiconductors and insulators", "design": {"substrate": "Cu2ZnSiTe4", "film": "LiPd", "fit": 1}, "method": "One abrupt interface between two stoichiometric slabs in vacuum, at 0 K, with the film strained to the substrate. Indices are on the axes of each space group's standard setting. Each crystal was relaxed beforehand in r²SCAN+rVV10 in VASP. The learned potential PET-MAD ranked its faces and endings, and with D3 chose the arrangement, and but for magnetic metals and some other magnets set the film's thinning and inner displacements and each slab's far face, which DFT holds as they are. r²SCAN+rVV10 in our DFT code (PAW, 480 eV, dipole correction) relaxed up to 6 Å on each side of the interface, and the same atoms of each slab alone, for up to three pairs of endings. The values are those of the pair with the highest work of separation less the cost of its two cuts, which is the potential's less what the bare slabs gain in DFT. Band edges are those of the unstrained bulk crystals in HSE06, plus any spin–orbit shift from r²SCAN in VASP, lined up by the atoms' potentials in each slab's middle, and followed to the interface along any field there.", "check_against_measurements": {"summary": "The barriers were compared with published measurements on 249 pairs, whatever face was measured and with a pair's two barriers related by its measured gap, and were 0.45 eV off for electrons and 0.53 for holes (root mean square), with the largest misses on wide gaps. Their differences between two substrates under one metal beat predicting none, though for electrons only narrowly without the gaps of over 5 eV, but those between two metals on one substrate didn't: they were 0.44 eV off against 0.38, though 70% of those measured at 0.2 eV or more had the right sign. The works were compared with those of 62 pairs, mostly from liquid drops on ceramics or glass and then raised by 28% (the median by which the solid metals' calculated surface energies exceed their liquids' measured surface tensions), and were 0.76 J/m² too high on average, most of all on nitrides, SiC and diamond, and their differences were worse than predicting none (1.04 against 0.54 J/m²). The dipole is unchecked. Where two metals' barriers were calculated to differ by 0.65 eV or more, the measured difference was typically a third of that, so a ranking of metals is the calculation's, and may not hold in real contacts. The 25 electron barriers that were calculated at 0.6 eV or less, with 1.5 eV or more for holes, were 0.5 eV too low on average. About a fifth of the library was added after this comparison: most of its magnets, ordered alloys and semimetals, every crystal of over 24 atoms, and those with Pr, Nd or a noble gas. Eleven electron barriers with those metals, seven of them Cr's, were then 0.77 eV off, or 0.43 without Cr on BN, which was 2.2 eV too low. Three more were stopped unfinished.", "properties": {"electron barrier": {"bar": "missed, with an error in a change of substrate of 0.63 eV, against a bar of 0.40 and 1.31 for predicting no change", "least_change_taken_as_resolved": "0.65 eV"}, "hole barrier": {"bar": "missed, with an error in a change of substrate of 0.80 eV, against a bar of 0.40 and 1.71 for predicting no change", "least_change_taken_as_resolved": "0.8 eV"}}, "failed": {"a barrier's change between two metals on one substrate": "an error of 0.44 eV, against a bar of 0.40 and 0.38 for predicting no change", "work of separation": "an error in a change of 1.04 J/m², against a bar of 0.45 and 0.54 for predicting no change"}}, "warnings": ["Nothing tests how far the two crystals would react in time, or whether this interface could be grown. Other faces, endings or oxygen contents can give very different values."], "caution": "Some of these results are doubtful; see the notes after them.", "substrate": {"formula": "Cu2ZnSiTe4", "space_group": "I-42m", "lattice_lengths_A": [5.952, 5.952, 11.845], "face": "(001)", "cells_in_the_ending": 1, "outer_planes_before_relaxing": "Cu, Te₂ at 1.4 Å, ZnSi at 3.0 Å (the cut goes through a plane of Cu₂, and leaves it partly filled, with Cu)", "on_the_relaxed_bare_face": "each element's outermost atom lies at a depth of 0.0 Å for Cu, 0.2 Å for Te, 1.7 Å for Zn and 1.8 Å for Si", "hse06_gap_eV": 0.88, "r2scan_rvv10_gap_without_spin_orbit_coupling_eV": 0.5, "spin_orbit_coupling_included": true, "bare_ionisation_energy_eV": 4.72, "bare_electron_affinity_eV": 3.84}, "film": {"formula": "LiPd", "space_group": "P-6m2", "lattice_lengths_A": [2.76, 2.76, 4.127], "face": "(10-10)", "cells_in_the_ending": 1, "outer_planes_before_relaxing": "Pd, Li at 0.8 Å, Pd at 2.4 Å", "on_the_relaxed_bare_face": "each element's outermost atom lies at a depth of 0.0 Å for Li and 0.6 Å for Pd", "note": "The lattice lengths are the unstrained crystal's, and the bare levels the strained film's.", "bare_work_function_eV": 3.95}, "fit": "6 cells of LiPd(10-10) on 2 of Cu₂ZnSiTe₄(001), with [0001] along [110], in 70.9 Å² and 124 atoms; the film is strained by +2.0% and +1.7% in the plane and −1.0% along its normal", "values": {"electron_barrier_eV": 0.53, "hole_barrier_eV": 0.35, "work_of_separation_J_per_m2": 1.6, "shortest_distance_across_A": 2.59, "interface_dipole_eV": -0.42}, "standard_errors": {}, "definitions": {"electron_barrier_eV": "The substrate's conduction edge less the Fermi level.", "hole_barrier_eV": "The Fermi level less the substrate's valence edge.", "work_of_separation_J_per_m2": "The energy to part the interface into two relaxed slabs, with the film still strained.", "shortest_distance_across_A": "The shortest distance between an atom of the substrate and one of the film.", "interface_dipole_eV": "How far joining raises the film's levels against the substrate's, from where a common vacuum level puts them."}, "search": ["the learned potential PET-MAD, with D3's dispersion, relaxed 32 placings, and has a work of separation of 1.71 J/m² for this one", "Cu₂ZnSiTe₄ ends, before relaxing and in one cell of its face, in Cu, Te₂ at 1.4 Å, ZnSi at 3.0 Å (the cut goes through a plane of Cu₂, and leaves it partly filled, with Cu)", "LiPd ends, before relaxing and in one cell of its face, in Pd, Li at 0.8 Å, Pd at 2.4 Å"], "other_endings": [], "bonding": "shortest distance across 2.59 Å (Pd–Te, the film's atom first); contacts within 1.17 times their covalent radii and 0.7 Å of both atoms' shortest: Pd–Te 11.3 per nm² at 2.59–2.90 Å, Pd–Cu 5.6 per nm² at 2.60–2.71 Å, Li–Cu 4.2 per nm² at 2.76–3.01 Å, Li–Te 4.2 per nm² at 2.80–3.09 Å", "structure": {"cell_A": [[5.952, 5.952, 0.0], [-5.952, 5.952, 0.0], [0.0, 0.0, 48.0]], "symbols": "Cu Te Te Zn Si Te Te Cu Cu Te Te Zn Si Te Te Cu Cu Te Te Zn Si Te Te Cu Cu Te Te Zn Si Te Te Cu Cu Te Te Zn Si Te Te Cu Cu Te Te Zn Si Te Te Cu Cu Te Te Zn Si Te Te Cu Cu Te Te Zn Si Te Te Cu Li Pd Li Pd Li Pd Li Pd Li Pd Li Pd Li Pd Li Pd Li Pd Li Pd Li Pd Li Pd Li Pd Li Pd Li Pd Li Pd Li Pd Li Pd Li Pd Li Pd Li Pd Li Pd Li Pd Li Pd Li Pd Li Pd Li Pd Li Pd Li Pd Li Pd", "substrate_atoms": 64, "positions_from_the_learned_potential_A": [[2.96, 5.99, 7.29], [1.22, 4.36, 7.43], [-1.2, 7.56, 7.43], [-2.98, 8.92, 8.93], [5.95, 5.95, 9.0], [4.49, 4.51, 10.53], [-4.49, 7.39, 10.53], [-0.0, 8.93, 11.96], [2.98, 5.95, 11.96], [-1.54, 7.49, 13.38], [1.54, 4.42, 13.38], [5.95, 5.95, 14.92], [2.98, 2.98, 14.92], [1.54, 1.54, 16.46], [4.42, 4.42, 16.46], [2.98, 5.95, 17.88], [-0.0, 8.93, 17.88], [1.44, 4.51, 19.31], [-1.44, 7.39, 19.31], [2.98, 2.98, 20.84], [5.95, 5.95, 20.84], [4.51, 4.51, 22.38], [1.44, 1.44, 22.38], [-0.0, 8.93, 23.81], [2.98, 5.95, 23.81], [-1.48, 7.4, 25.16], [1.66, 4.33, 25.35], [-0.05, 0.13, 26.79], [-2.55, 8.96, 26.88], [-4.05, 7.28, 28.29], [3.82, 6.01, 28.55], [-0.56, 2.13, 28.66], [-2.99, 5.99, 7.29], [1.22, 10.31, 7.43], [-1.2, 1.61, 7.43], [2.97, 8.92, 8.93], [-0.0, 5.95, 9.0], [-1.46, 4.51, 10.53], [1.46, 7.39, 10.53], [-0.0, 2.98, 11.96], [-2.98, 5.95, 11.96], [4.42, 7.49, 13.38], [1.54, 10.37, 13.38], [-0.0, 5.95, 14.92], [2.98, 8.93, 14.92], [1.54, 7.49, 16.46], [-1.54, 4.42, 16.46], [-2.98, 5.95, 17.88], [-0.0, 2.98, 17.88], [1.44, 10.46, 19.31], [4.51, 7.39, 19.31], [2.98, 8.93, 20.84], [-0.0, 5.95, 20.84], [-1.44, 4.51, 22.38], [1.44, 7.39, 22.38], [-0.0, 2.98, 23.81], [-2.98, 5.95, 23.81], [-1.61, 1.63, 25.2], [1.45, 10.44, 25.26], [0.07, 5.94, 26.68], [2.86, 8.96, 26.84], [0.89, 7.93, 28.37], [-1.57, 4.52, 28.32], [-1.08, 9.6, 28.49], [4.1, 6.81, 40.71], [1.62, 6.31, 39.81], [3.1, 7.81, 38.27], [2.61, 5.32, 37.48], [4.1, 6.81, 35.89], [1.62, 6.33, 35.19], [3.18, 7.93, 33.44], [2.72, 5.51, 32.9], [2.53, 9.16, 30.76], [1.96, 6.66, 30.58], [1.12, 3.83, 40.71], [-1.36, 3.34, 39.81], [0.12, 4.83, 38.27], [-0.37, 2.35, 37.48], [1.12, 3.84, 35.89], [-1.35, 3.37, 35.18], [0.26, 4.88, 33.29], [-0.27, 2.43, 32.94], [-0.49, 6.16, 30.97], [-0.89, 3.72, 30.71], [0.13, 10.78, 40.71], [3.6, 4.33, 39.81], [5.08, 5.82, 38.27], [-1.36, 9.29, 37.48], [0.13, 10.78, 35.89], [3.6, 4.35, 35.18], [5.2, 5.87, 33.4], [-1.27, 9.37, 32.94], [4.44, 7.17, 31.06], [3.97, 4.67, 30.76], [-2.85, 7.8, 40.71], [0.62, 1.35, 39.81], [2.11, 2.85, 38.27], [-4.34, 6.32, 37.48], [-2.84, 7.8, 35.89], [0.66, 1.35, 35.17], [2.19, 2.97, 33.19], [-4.2, 6.4, 32.83], [1.55, 4.16, 29.54], [1.07, 1.86, 30.72], [2.11, 8.79, 40.71], [-0.37, 8.3, 39.81], [1.12, 9.79, 38.27], [0.62, 7.31, 37.48], [2.12, 8.8, 35.89], [-0.34, 8.31, 35.2], [1.2, 9.9, 33.23], [0.75, 7.42, 32.91], [0.44, 11.27, 30.48], [0.02, 8.73, 30.71], [-0.86, 5.82, 40.71], [-3.34, 5.32, 39.81], [-1.86, 6.82, 38.27], [-2.35, 4.33, 37.48], [-0.86, 5.82, 35.89], [-3.34, 5.33, 35.16], [-1.78, 6.91, 33.42], [-2.24, 4.48, 32.85], [-2.43, 8.15, 30.77], [-2.96, 5.7, 30.45]], "relaxed_positions_A": [[2.96, 5.99, 7.29], [1.22, 4.36, 7.43], [-1.2, 7.56, 7.43], [-2.98, 8.92, 8.93], [5.95, 5.95, 9.0], [4.49, 4.51, 10.53], [-4.49, 7.39, 10.53], [0.0, 8.93, 11.96], [2.98, 5.95, 11.96], [-1.54, 7.49, 13.38], [1.54, 4.42, 13.38], [5.95, 5.95, 14.92], [2.98, 2.98, 14.92], [1.54, 1.54, 16.46], [4.42, 4.42, 16.46], [2.98, 5.95, 17.88], [0.0, 8.93, 17.88], [1.44, 4.51, 19.31], [-1.44, 7.39, 19.31], [2.98, 2.98, 20.84], [5.95, 5.95, 20.84], [4.51, 4.51, 22.38], [1.44, 1.44, 22.38], [0.0, 8.93, 23.81], [2.98, 5.95, 23.81], [-1.51, 7.43, 25.15], [1.65, 4.34, 25.35], [-0.07, -0.13, 26.82], [-2.59, 8.97, 26.91], [-4.13, 7.25, 28.27], [3.76, 6.1, 28.61], [-0.6, 2.19, 28.68], [-2.99, 5.99, 7.29], [1.22, 10.31, 7.43], [-1.2, 1.61, 7.43], [2.97, 8.92, 8.93], [-0.0, 5.95, 9.0], [-1.46, 4.51, 10.53], [1.46, 7.39, 10.53], [0.0, 2.98, 11.96], [-2.98, 5.95, 11.96], [4.42, 7.49, 13.38], [1.54, 10.37, 13.38], [0.0, 5.95, 14.92], [2.98, 8.93, 14.92], [1.54, 7.49, 16.46], [-1.54, 4.42, 16.46], [-2.98, 5.95, 17.88], [0.0, 2.98, 17.88], [1.44, 10.46, 19.31], [4.51, 7.39, 19.31], [2.98, 8.93, 20.84], [0.0, 5.95, 20.84], [-1.44, 4.51, 22.38], [1.44, 7.39, 22.38], [0.0, 2.98, 23.81], [-2.98, 5.95, 23.81], [-1.51, 1.54, 25.2], [1.52, 10.37, 25.22], [0.08, 6.0, 26.69], [2.92, 8.88, 26.84], [0.83, 8.02, 28.4], [-1.59, 4.58, 28.33], [-1.08, 9.75, 28.43], [4.1, 6.86, 40.76], [1.62, 6.36, 39.86], [3.1, 7.85, 38.32], [2.61, 5.37, 37.53], [4.11, 6.86, 35.95], [1.62, 6.37, 35.23], [3.18, 7.97, 33.48], [2.72, 5.54, 32.94], [2.52, 9.18, 30.76], [1.92, 6.69, 30.58], [1.13, 3.88, 40.76], [-1.36, 3.38, 39.86], [0.13, 4.88, 38.32], [-0.36, 2.39, 37.53], [1.13, 3.88, 35.95], [-1.34, 3.41, 35.2], [0.24, 4.93, 33.29], [-0.27, 2.47, 32.95], [-0.54, 6.23, 30.95], [-0.9, 3.76, 30.73], [0.14, 10.82, 40.76], [3.6, 4.38, 39.86], [5.09, 5.87, 38.32], [-1.36, 9.34, 37.53], [0.14, 10.83, 35.95], [3.61, 4.38, 35.21], [5.2, 5.89, 33.41], [-1.3, 9.38, 32.95], [4.44, 7.18, 31.1], [3.92, 4.69, 30.78], [-2.84, 7.85, 40.76], [0.63, 1.4, 39.86], [2.11, 2.89, 38.32], [-4.33, 6.36, 37.53], [-2.84, 7.85, 35.95], [0.64, 1.39, 35.19], [2.18, 3.0, 33.15], [-4.23, 6.42, 32.86], [1.5, 4.19, 29.49], [1.03, 1.88, 30.73], [2.12, 8.84, 40.76], [-0.36, 8.34, 39.86], [1.12, 9.84, 38.32], [0.63, 7.35, 37.53], [2.12, 8.84, 35.95], [-0.35, 8.36, 35.23], [1.18, 9.92, 33.25], [0.73, 7.44, 32.95], [0.41, 11.28, 30.34], [-0.03, 8.77, 30.73], [-0.86, 5.86, 40.76], [-3.34, 5.37, 39.86], [-1.86, 6.86, 38.32], [-2.35, 4.38, 37.53], [-0.85, 5.87, 35.95], [-3.34, 5.37, 35.2], [-1.8, 6.94, 33.44], [-2.26, 4.5, 32.89], [-2.47, 8.18, 30.67], [-3.0, 5.72, 30.45]], "largest_force_eV_per_A": 0.045}, "notes_on_the_results": {"known_limit": "Against measurements of liquid metals on crystals with a gap, this method's works of separation did worse than predicting no change. They are those of ideal, clean faces, and can be many times the measured ones, above all on diamond, SiC and nitrides. Our DFT code often warns that a k-mesh, which is shifted off Γ, lacks the crystal's symmetry. For 107 bulk crystals with that warning, the HSE06 gaps were within 0.1 eV of VASP's. Its effect on the slabs is untested. ", "warnings": ["Cu₂ZnSiTe₄'s bare levels, and so the dipole, are those of its partly filled plane, and may be far from a real surface's. So may the line-up, where the crystals hardly bond.", "The joined cell has rearranged, moving an atom of Cu in Cu₂ZnSiTe₄ by 1.9 Å and an atom of Li in LiPd by 1.8 Å, and another search could end elsewhere.", "Alone, the slab of Cu₂ZnSiTe₄ has rearranged, moving an atom of Cu by 1.2 Å. Its bare levels are that slab's, and the work is measured against it.", "Alone, the slab of LiPd has rearranged, moving an atom of Li by 1.7 Å. Its bare levels are that slab's, and the work is measured against it."]}, "run_times": ["structure search with the learned potential PET-MAD and D3 (124 atoms): 251 s on 16 vCPUs (AMD EPYC).", "r²SCAN+rVV10 potentials and edges of a bulk crystal in our DFT code (8 atoms): 8 s on 16 vCPUs (AMD EPYC).", "HSE06 band edges of a bulk crystal in our DFT code (8 atoms): 17 s on 16 vCPUs (AMD EPYC).", "r²SCAN+rVV10 relaxation of a slab in our DFT code, 3 runs (60 to 124 atoms): 63 to 612 s each on 16 vCPUs (Intel Xeon).", "r²SCAN+rVV10 single point of a slab in our DFT code, 3 runs (60 to 124 atoms): 93 to 659 s each on 16 vCPUs (Intel Xeon)."]}